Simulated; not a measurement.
{"property": "local vibrational modes of a defect", "host": "orthorhombic Si₂N₂O", "formula": "Si2N2O", "defect": "O on a site of N paired with an interstitial H", "symbol": "O_N–H_i", "charge": "0", "space_group_of_the_host": "Cmc2_1", "series": ["Local modes of an interstitial H paired with another defect, in orthorhombic Si₂N₂O", "Local modes of O_N–H_i in orthorhombic Si₂N₂O, by charge", "Local modes of O_N–H_i(0) across hosts"], "method": "Every value is calculated by DFT, and not measured, in the plane-wave PAW program VASP 6.6.1, and is in the meta-GGA r²SCAN unless it's under another method's name. The cell has 80 sites, on the lattice of r²SCAN in our DFT code, with one mean-value k-point, a cutoff of 500 eV and the PAW files H_GW, N_GW_new, O_GW_new and Si. Each run began with a rough one in PBEsol. The form and spin that it starts from were the lowest at this charge in HSE06, in a search of many sites, shapes and spins in our DFT code, on an earlier build, in which this charge is stable for some Fermi levels. That leaves out states whose carrier spreads into the host's bands. Such a search misses a lower form in about 4% of cases. r²SCAN relaxed that start, and moved each light atom (H#1 and O#2) by ±0.02 Å along three axes. The other force constants began as the perfect supercell's in r²SCAN, with guessed springs for new bonds. Those that a local mode needs were then calculated, by further moves along it, until at least 95% of it lay along calculated moves. That analysis is by our own code. To compare methods, the screened hybrid HSE06 and the GGAs PBEsol and RPBE were each set to relax the defect in that cell, and to move it there along the highest of those modes, up to three (only the highest of a degenerate set), allowing for a small change in their shape. All keep that one lattice. Each method's own would change its values. A stretch's anharmonic levels solve Schrödinger's equation on r²SCAN's curve along that mode alone. That leaves out its coupling to bends, rotation and the neighbours' own motion, which matters most for H between two atoms or in a strong hydrogen bond. There is no dispersion term, spin–orbit coupling, temperature or zero-point expansion of the lattice.", "lab_check": "For modes of H, r²SCAN passed a check against 43 measured lines, mostly stretches, in Si, Ge, III–V and II–VI compounds and oxides. Taking the anharmonic fundamental where one is given, it was 3.3% off on average and 12% at worst, and its changes between defects in one host were 15% off, with the right sign in all 61 that were over 3%. Ten of those stretches have only a harmonic value, which was 5% too high on average. With the same anharmonic shifts, HSE06 was about 4% off (mostly too high), PBEsol 6% (mostly too low) and RPBE 3%. For modes of heavier atoms, r²SCAN passed a check against 45 measured lines in semiconductors, with none in an oxide. It found no mode for one. Its harmonic values of the rest were 2.0% off on average and 9% at worst, and its changes between defects in one host were 8% off, with the right sign in 269 of the 270 that were over 3%. HSE06 was about 2% off, and PBEsol and RPBE 3 to 4% too low. Over both H and heavier atoms, 45 isotope shifts were 4.6% off. Most of the measured lines were read in abstracts, reviews and tables, and no mode in a gap of the host's bands was among them.", "known_error": "In 95 defects in oxides, nitrides and other crystals with wide gaps, a cell of about twice this size changed local modes by 0.5% on average and 2.6% at most, but for one that relaxed otherwise. A 2×2×2 k-mesh changed those of about 120 defects by 0.2% on average and 3% at most. Harder PAW files at 950 eV changed 115 defects' modes by 0.5% on average and 7% at most. Moving every atom changed three defects' by at most 0.2%. A mode near a band's edge can count as local in one cell and not in another, and one can be missed if it's weakly localised, above all in a gap, or if it lies mostly on a displaced neighbour. Under 1,000 cm⁻¹ HSE06's values, which come from its forces, are now and then rough. ", "definitions": "A local mode here lies outside the perfect crystal's phonon bands (over 1% above their top, or in a gap and 2.5% clear of them), and has at least 30% of its kinetic energy on the light atoms and their neighbours. The defect's other atoms may have modes of their own, which are given apart, and only where they were calculated and lie over 2% above the bands. The point group is that of the atoms within about 3 Å of the defect, to 0.05 Å. Modes that it makes degenerate are given as one, at their mean, since the cell's shape and its k-points can split them, and can lower the point group too. Wavenumbers are harmonic unless they're called anharmonic, and are for each element's commonest isotope. Whether a mode shows in infrared absorption or Raman scattering isn't calculated. A light atom's force constants and own wavenumbers are with every other atom held, along its three principal axes, and aren't lines of a spectrum. Its quartiles are those of the wavenumbers among which its kinetic energy along that axis is shared once all atoms move. Inside the host's bands these are rough, since they rest mostly on the perfect crystal's force constants, and are no sharp lines. A small v is a vacancy.", "structure_in_r²SCAN": {"shape": "One H lies between the sites, with 1 Si at 1.46 Å. One O lies on a 3-fold site of N, with 2 Si at 1.63 to 1.64 Å. Those two atoms are 4.26 Å apart.", "point_group": "C1", "atoms_Å": {"H#1": "0.000 0.000 0.000", "O#2": "1.706 3.562 1.607", "Si#3": "0.767 1.164 0.435", "Si#4": "2.551 4.690 0.780", "Si#5": "1.215 3.591 3.167", "N#6": "1.485 1.953 -0.944", "N#7": "2.040 0.591 1.471"}, "largest_force_left_eV/Å": 0.006}, "electrons_in_r²SCAN": {"net_spin_μB": 0, "least_gap_within_one_spin_at_the_k_point_eV": 6.24, "energies_of_other_net_spins_above_it_unrelaxed_eV": {"2 μB": 6.2}}, "top_of_the_host's_phonon_bands_in_r²SCAN": "1209 cm⁻¹, from the force constants of a perfect cell of 160 sites. Those lack the long-range field of the longest longitudinal optical waves, which may lie higher, or in a gap. Without that field a gap among the optical bands can also close, and a mode in it then isn't listed.", "local_modes": [{"r²SCAN_wavenumber_cm⁻¹": 2362, "degeneracy": 1, "lies": "95% above the host's phonon bands", "motion": "It mainly stretches Si#3–H#1.", "shares_of_its_kinetic_energy": {"H#1": 0.97, "Si#3": 0.03}, "moves_for_a_longest_of_1": {"H#1": "-0.47 -0.81 -0.34"}, "changes_of_bonds_with_those_moves": {"H#1–Si#3": 1.03}, "isotopes_in_r²SCAN": [{"change": "D in place of H at H#1", "wavenumber_cm⁻¹": 1697, "shift_cm⁻¹": -665.8, "ratio_of_H's_to_D's": 1.392}, {"change": "³⁰Si in place of ²⁸Si at Si#3", "wavenumber_cm⁻¹": 2360, "shift_cm⁻¹": -2.3}], "anharmonic_in_r²SCAN": {"fundamental_cm⁻¹": 2309, "change_from_the_harmonic_%": -2.3, "first_overtone_cm⁻¹": 4566, "fundamental_with_D_cm⁻¹": 1669, "ratio_of_H's_to_D's": 1.384, "change_in_Si#3–H#1_in_Å_and_energy_in_eV": ["-0.308 1.518", "-0.154 0.297", "0.000 0.000", "0.154 0.193", "0.308 0.641", "0.461 1.217"]}, "by_method_cm⁻¹": {"r²SCAN": 2362, "HSE06": 2372, "PBEsol": 2274, "RPBE": 2360}, "methods'_range_as_%_of_their_mean": 4.2}, {"r²SCAN_wavenumber_cm⁻¹": 829, "degeneracy": 1, "lies": "in the gap between the host's phonon bands, from 768 to 890 cm⁻¹", "motion": "H#1 moves across its bond to Si#3: a bend, or wag.", "shares_of_its_kinetic_energy": {"H#1": 0.43, "Si#3": 0.17, "N#7": 0.11, "N#6": 0.1}, "moves_for_a_longest_of_1": {"H#1": "0.17 -0.45 0.87", "Si#3": "0.00 0.05 -0.11", "N#6": "-0.05 0.00 0.12", "N#7": "0.06 -0.11 0.04"}, "isotopes_in_r²SCAN": [{"change": "D in place of H at H#1", "no_value": "It then mixes with other modes, or no longer counts as local."}], "by_method_cm⁻¹": {"r²SCAN": 829, "HSE06": 843, "PBEsol": 795, "RPBE": 805}, "methods'_range_as_%_of_their_mean": 5.8}], "light_atoms_in_r²SCAN": [{"atom": "H#1", "neighbours_Å": {"Si#3": 1.46}, "principal_axes": [{"axis": "-0.47 -0.81 -0.34", "force_constant_eV/Å²": 20.1, "own_wavenumber_cm⁻¹": 2328, "quartiles_cm⁻¹": [2360, 2360, 2360]}, {"axis": "-0.86 0.35 0.36", "force_constant_eV/Å²": 4.04, "own_wavenumber_cm⁻¹": 1044, "quartiles_cm⁻¹": [1050, 1080, 1090]}, {"axis": "0.18 -0.46 0.87", "force_constant_eV/Å²": 2.46, "own_wavenumber_cm⁻¹": 815, "quartiles_cm⁻¹": [830, 830, 860]}], "harmonic_zero_point_energy_saved_by_D_meV": 75}, {"atom": "O#2", "neighbours_Å": {"Si#4": 1.635, "Si#5": 1.636}, "angle_between_them_°": 129, "principal_axes": [{"axis": "-0.47 -0.39 0.79", "force_constant_eV/Å²": 48.6, "own_wavenumber_cm⁻¹": 909, "quartiles_cm⁻¹": [710, 1000, 1020]}, {"axis": "0.26 0.79 0.55", "force_constant_eV/Å²": 17.8, "own_wavenumber_cm⁻¹": 549, "quartiles_cm⁻¹": [360, 490, 700]}, {"axis": "0.84 -0.46 0.27", "force_constant_eV/Å²": 6.21, "own_wavenumber_cm⁻¹": 325, "quartiles_cm⁻¹": [210, 300, 380]}]}], "bonds_by_method_Å": {"H#1–Si#3": {"r²SCAN": 1.46, "HSE06": 1.46, "PBEsol": 1.478, "RPBE": 1.461}, "mean from O#2 to Si#4 and Si#5": {"r²SCAN": 1.635, "HSE06": 1.633, "PBEsol": 1.643, "RPBE": 1.647}}, "host_crystal": {"primitive_cell_Å": ["0.0000 0.0000 4.8559", "4.4423 2.7505 0.0000", "-4.4423 2.7505 0.0000"], "supercell_matrices": {"80 sites": [[0, 2, 0], [1, -1, -2], [-2, 1, 0]]}}, "run_times": ["r²SCAN relaxation, force constants and local modes, in VASP, in the small cell (81 atoms): 4,278 s on 16 vCPUs (AMD EPYC).", "HSE06 relaxation and displacements, in VASP, in the small cell (81 atoms): 1,467 s on 32 vCPUs (AMD EPYC).", "PBEsol relaxation and displacements, in VASP, in the small cell (81 atoms): 426 s on 16 vCPUs (AMD EPYC).", "RPBE relaxation and displacements, in VASP, in the small cell (81 atoms): 523 s on 16 vCPUs (AMD EPYC).", "r²SCAN single point at another spin, in VASP, in the small cell (81 atoms): 97 s on 16 vCPUs (AMD EPYC)."]}